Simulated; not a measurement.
{"material": "P6₃/mmc InGaO₃(11-20) on F-43m AlAs(110)", "family": "junctions of semiconductors and insulators", "design": {"substrate": "AlAs", "film": "InGaO3", "fit": 1}, "method": "One abrupt interface between two stoichiometric slabs in vacuum, at 0 K, with the film strained to the substrate. Indices are on the axes of each space group's standard setting. Each crystal was relaxed beforehand in r²SCAN+rVV10 in VASP. The learned potential PET-MAD ranked its faces and endings, and with D3 chose the arrangement, and but for magnetic metals and some other magnets set the film's thinning and inner displacements and each slab's far face, which DFT holds as they are. r²SCAN+rVV10 in our DFT code (PAW, 480 eV, dipole correction) relaxed up to 6 Å on each side of the interface, and the same atoms of each slab alone, for up to three pairs of endings. The values are those of the pair with the highest work of separation less the cost of its two cuts, which is the potential's less what the bare slabs gain in DFT. Band edges are those of the unstrained bulk crystals in HSE06, plus any spin–orbit shift from r²SCAN in VASP, lined up by the atoms' potentials in each slab's middle, and followed to the interface along any field there.", "check_against_measurements": {"summary": "The valence offsets were compared with published measurements on 103 pairs, whatever face was measured, and the conduction offsets on 40, many of them derived from measured gaps. They were 0.91 and 0.93 eV off (root mean square). Half of the valence offsets were within 0.38 eV, but 19 missed by over 1 eV, and the worst by 3.9 eV. Sorted afterwards, those with a face that is said to be made neutral by a partly filled plane, or with a warning of a field, did no better than predicting no change, and those with a gap of over 6 eV were about 1.2 eV off. The work and the dipole are unchecked. About a fifth of the library was added after this comparison: most of its magnets, ordered alloys and semimetals, every crystal of over 24 atoms, and those with Pr, Nd or a noble gas.", "properties": {"valence offset": {"bar": "missed, with a mean error in a change of 0.92 eV, against a bar of 0.35 and 1.76 for predicting no change", "least_change_taken_as_resolved": "0.95 eV"}, "conduction offset": {"bar": "missed, with a mean error in a change of 0.70 eV, against a bar of 0.35 and 1.42 for predicting no change", "least_change_taken_as_resolved": "0.95 eV"}}}, "known_limit": "Our DFT code often warns that a k-mesh, which is shifted off Γ, lacks the crystal's symmetry. For 107 bulk crystals with that warning, the HSE06 gaps were within 0.1 eV of VASP's. Its effect on the slabs is untested.", "warnings": ["Nothing tests how far the two crystals would react in time, or whether this interface could be grown. Other faces, endings or oxygen contents can give very different values."], "caution": "Some of these results are doubtful; see the notes after them.", "substrate": {"formula": "AlAs", "space_group": "F-43m", "lattice_lengths_A": [5.667, 5.667, 5.667], "face": "(110)", "cells_in_the_ending": 1, "outer_planes_before_relaxing": "AlAs, AlAs at 2.0 Å", "on_the_relaxed_bare_face": "each element's outermost atom lies at a depth of 0.0 Å for As and 0.7 Å for Al", "hse06_gap_eV": 1.98, "r2scan_rvv10_gap_without_spin_orbit_coupling_eV": 1.76, "spin_orbit_coupling_included": true, "bare_ionisation_energy_eV": 5.74, "bare_electron_affinity_eV": 3.76}, "film": {"formula": "InGaO3", "space_group": "P6_3/mmc", "lattice_lengths_A": [3.322, 3.322, 12.027], "face": "(11-20)", "cells_in_the_ending": 1, "outer_planes_before_relaxing": "In₂Ga₂O₆, In₂Ga₂O₆ at 1.7 Å", "on_the_relaxed_bare_face": "each element's outermost atom lies at a depth of 0.0 Å for O, 0.2 Å for In and 0.3 Å for Ga", "note": "The lattice lengths are the unstrained crystal's, and the bare levels the strained film's.", "hse06_gap_eV": 3.3, "r2scan_rvv10_gap_without_spin_orbit_coupling_eV": 2.19, "spin_orbit_coupling_included": true, "bare_ionisation_energy_eV": 7.21, "bare_electron_affinity_eV": 3.91}, "fit": "1 cell of InGaO₃(11-20) on 3 of AlAs(110), with [1-100] along [001], in 68.1 Å² and 164 atoms; the film is strained by +0.0% and −1.5% in the plane and +1.0% along its normal", "values": {"valence_offset_eV": -2.78, "conduction_offset_eV": -1.47, "work_of_separation_J_per_m2": 1.74, "shortest_distance_across_A": 1.71, "interface_dipole_eV": -1.32, "alignment": "staggered (type II), with the lower conduction edge in InGaO₃ and the higher valence edge in AlAs"}, "standard_errors": {}, "definitions": {"valence_offset_eV": "The film's valence edge less the substrate's.", "conduction_offset_eV": "The film's conduction edge less the substrate's.", "work_of_separation_J_per_m2": "The energy to part the interface into two relaxed slabs, with the film still strained.", "shortest_distance_across_A": "The shortest distance between an atom of the substrate and one of the film.", "interface_dipole_eV": "How far joining raises the film's levels against the substrate's, from where a common vacuum level puts them."}, "search": ["the learned potential PET-MAD, with D3's dispersion, relaxed 32 placings, and has a work of separation of 1.71 J/m² for this one", "AlAs ends, before relaxing and in one cell of its face, in AlAs, AlAs at 2.0 Å", "InGaO₃ ends, before relaxing and in one cell of its face, in In₂Ga₂O₆, In₂Ga₂O₆ at 1.7 Å"], "other_endings": [], "bonding": "shortest distance across 1.71 Å (O–Al, the film's atom first); contacts within 1.17 times their covalent radii and 0.7 Å of both atoms' shortest: O–Al 4.4 per nm² at 1.71–1.83 Å, In–As 2.9 per nm² at 2.54–2.69 Å", "structure": {"cell_A": [[0.0, 5.667, 0.0], [-12.022, 0.0, 0.0], [0.0, 0.0, 50.4]], "symbols": "Al As Al As Al As Al As Al As Al As Al As Al As Al As Al As Al As Al As Al As Al As Al As Al As Al As Al As Al As Al As Al As Al As Al As Al As Al As Al As Al As In In Ga Ga O O O O O O In In Ga Ga O O O O O O In In Ga Ga O O O O O O In In Ga Ga O O O O O O In In Ga Ga O O O O O O In In Ga Ga O O O O O O In In Ga Ga O O O O O O In In Ga Ga O O O O O O In In Ga Ga O O O O O O In In Ga Ga O O O O O O In In Ga Ga O O O O O O", "substrate_atoms": 54, "positions_from_the_learned_potential_A": [[-8.02, 5.24, 8.22], [-6.01, 4.08, 7.54], [-6.01, 2.85, 9.66], [-8.02, 1.43, 9.78], [-8.01, 5.65, 11.78], [-6.01, 4.22, 11.74], [-6.01, 2.83, 13.76], [-8.01, 1.42, 13.76], [-8.01, 0.0, 15.76], [-6.01, 4.25, 15.76], [-6.01, 2.83, 17.77], [-8.01, 1.42, 17.77], [-8.01, 5.65, 19.78], [-5.99, 4.24, 19.78], [-6.04, 2.65, 21.68], [-8.08, 1.38, 21.79], [-8.16, 5.57, 23.78], [-6.15, 4.2, 23.51], [-4.01, 5.24, 8.22], [-2.01, 4.08, 7.54], [-2.0, 2.85, 9.66], [-4.01, 1.43, 9.78], [-4.01, 5.65, 11.78], [-2.0, 4.22, 11.74], [-2.0, 2.83, 13.76], [-4.01, 1.42, 13.76], [-4.01, 0.0, 15.76], [-2.0, 4.25, 15.76], [-2.0, 2.83, 17.77], [-4.01, 1.42, 17.77], [-3.98, 0.01, 19.79], [-2.01, 4.24, 19.78], [-1.97, 2.92, 21.87], [-3.95, 1.39, 21.81], [-4.14, 5.55, 23.78], [-1.87, 4.46, 23.82], [-0.0, 5.24, 8.22], [-10.02, 4.08, 7.54], [-10.02, 2.85, 9.66], [-0.0, 1.43, 9.78], [-12.02, 5.65, 11.78], [-10.02, 4.22, 11.74], [-10.02, 2.83, 13.76], [0.0, 1.42, 13.76], [0.0, 0.0, 15.76], [-10.02, 4.25, 15.76], [-10.02, 2.83, 17.77], [-12.02, 1.42, 17.77], [-0.02, 0.01, 19.78], [-10.03, 4.29, 19.69], [-10.01, 2.89, 21.68], [-0.0, 1.52, 21.69], [-11.81, 0.19, 23.7], [-10.08, 4.16, 23.66], [-6.73, 3.73, 42.67], [-0.72, 3.66, 42.67], [-4.03, 2.15, 42.59], [-10.04, 5.24, 42.59], [-4.4, 3.96, 42.76], [-10.41, 3.43, 42.76], [-5.91, 1.81, 42.86], [-8.16, 5.3, 42.83], [-11.92, 5.58, 42.86], [-2.15, 2.09, 42.83], [-7.16, 0.87, 41.22], [-1.15, 0.86, 41.22], [-4.06, 4.77, 41.11], [-10.07, 2.62, 41.11], [-3.97, 0.99, 41.09], [-9.98, 0.73, 41.09], [-6.04, 4.78, 40.94], [-8.1, 2.76, 41.21], [-0.02, 2.61, 40.94], [-2.09, 4.63, 41.21], [-7.14, 3.71, 39.42], [-1.13, 3.68, 39.42], [-4.09, 1.86, 39.4], [-10.1, 5.53, 39.4], [-4.01, 3.77, 39.46], [-10.02, 3.62, 39.46], [-6.04, 1.84, 39.47], [-8.15, 5.61, 39.41], [-0.03, 5.55, 39.47], [-2.13, 1.78, 39.41], [-7.09, 0.86, 37.77], [-1.07, 0.86, 37.76], [-4.08, 4.65, 37.77], [-10.09, 2.74, 37.77], [-4.08, 0.89, 37.77], [-10.09, 0.83, 37.77], [-6.04, 4.65, 37.77], [-8.13, 2.75, 37.77], [-0.03, 2.77, 37.77], [-2.12, 4.62, 37.76], [-7.09, 3.7, 36.09], [-1.07, 3.7, 36.09], [-4.08, 1.82, 36.09], [-10.09, 5.57, 36.09], [-4.08, 3.72, 36.09], [-10.09, 3.67, 36.09], [-6.04, 1.81, 36.09], [-8.13, 5.58, 36.09], [-0.03, 5.61, 36.09], [-2.12, 1.79, 36.09], [-7.09, 0.86, 34.41], [-1.07, 0.86, 34.41], [-4.08, 4.65, 34.41], [-10.09, 2.74, 34.41], [-4.08, 0.89, 34.41], [-10.09, 0.83, 34.41], [-6.04, 4.65, 34.41], [-8.13, 2.75, 34.41], [-0.03, 2.77, 34.41], [-2.12, 4.62, 34.41], [-7.09, 3.7, 32.74], [-1.07, 3.7, 32.73], [-4.08, 1.82, 32.74], [-10.09, 5.57, 32.73], [-4.08, 3.72, 32.74], [-10.09, 3.67, 32.73], [-6.04, 1.81, 32.74], [-8.13, 5.58, 32.74], [-0.03, 5.61, 32.73], [-2.12, 1.79, 32.73], [-7.09, 0.86, 31.06], [-1.07, 0.86, 31.06], [-4.08, 4.65, 31.06], [-10.09, 2.74, 31.06], [-4.08, 0.89, 31.06], [-10.09, 0.83, 31.06], [-6.04, 4.65, 31.06], [-8.13, 2.75, 31.06], [-0.03, 2.77, 31.06], [-2.12, 4.62, 31.06], [-7.07, 3.73, 29.37], [-1.06, 3.64, 29.37], [-4.14, 1.81, 29.43], [-10.12, 5.57, 29.4], [-4.14, 3.72, 29.4], [-10.02, 3.66, 29.39], [-6.11, 1.82, 29.26], [-8.17, 5.56, 29.44], [-0.02, 5.55, 29.33], [-2.16, 1.81, 29.46], [-7.43, 0.9, 27.7], [-1.29, 0.75, 27.8], [-4.05, 4.59, 27.74], [-10.15, 2.84, 27.72], [-3.89, 0.77, 27.87], [-9.79, 0.96, 27.75], [-6.15, 4.92, 27.69], [-8.02, 2.92, 27.37], [-0.03, 2.45, 27.82], [-2.04, 4.45, 27.56], [-6.6, 3.77, 25.98], [-0.71, 3.32, 25.94], [-3.76, 1.71, 26.21], [-10.06, 0.11, 26.03], [-4.54, 3.32, 26.51], [-10.78, 4.22, 26.66], [-4.76, 0.72, 25.14], [-8.21, 0.29, 25.58], [-11.38, 1.06, 25.19], [-1.97, 1.61, 26.01]], "relaxed_positions_A": [[-8.02, 5.24, 8.22], [-6.01, 4.08, 7.54], [-6.01, 2.85, 9.66], [-8.02, 1.43, 9.78], [-8.01, 5.65, 11.78], [-6.01, 4.22, 11.74], [-6.01, 2.83, 13.76], [-8.01, 1.42, 13.76], [-8.01, 0.0, 15.76], [-6.01, 4.25, 15.76], [-6.01, 2.83, 17.77], [-8.01, 1.42, 17.77], [-8.02, 5.65, 19.78], [-6.0, 4.23, 19.8], [-6.05, 2.63, 21.69], [-8.11, 1.37, 21.81], [-8.17, 5.57, 23.8], [-6.17, 4.2, 23.52], [-4.01, 5.24, 8.22], [-2.01, 4.08, 7.54], [-2.0, 2.85, 9.66], [-4.01, 1.43, 9.78], [-4.01, 5.65, 11.78], [-2.0, 4.22, 11.74], [-2.0, 2.83, 13.76], [-4.01, 1.42, 13.76], [-4.01, 0.0, 15.76], [-2.0, 4.25, 15.76], [-2.0, 2.83, 17.77], [-4.01, 1.42, 17.77], [-3.99, 0.01, 19.79], [-2.02, 4.24, 19.79], [-1.99, 2.93, 21.87], [-3.95, 1.38, 21.83], [-4.15, 5.56, 23.81], [-1.88, 4.44, 23.86], [-0.0, 5.24, 8.22], [-10.02, 4.08, 7.54], [-10.02, 2.85, 9.66], [-0.0, 1.43, 9.78], [-12.02, 5.65, 11.78], [-10.02, 4.22, 11.74], [-10.02, 2.83, 13.76], [0.0, 1.42, 13.76], [0.0, 0.0, 15.76], [-10.02, 4.25, 15.76], [-10.02, 2.83, 17.77], [-12.02, 1.42, 17.77], [-0.04, 0.01, 19.77], [-10.04, 4.29, 19.7], [-10.03, 2.89, 21.67], [-0.01, 1.51, 21.7], [-11.86, 0.18, 23.7], [-10.12, 4.13, 23.71], [-6.73, 3.75, 42.68], [-0.72, 3.68, 42.67], [-4.03, 2.17, 42.6], [-10.04, 5.25, 42.6], [-4.4, 3.98, 42.77], [-10.41, 3.44, 42.77], [-5.91, 1.82, 42.87], [-8.16, 5.32, 42.84], [-11.92, 5.6, 42.87], [-2.15, 2.1, 42.84], [-7.16, 0.88, 41.23], [-1.15, 0.87, 41.23], [-4.06, 4.79, 41.12], [-10.07, 2.64, 41.12], [-3.97, 1.0, 41.1], [-9.98, 0.75, 41.1], [-6.04, 4.79, 40.95], [-8.1, 2.78, 41.21], [-0.02, 2.63, 40.95], [-2.09, 4.65, 41.22], [-7.14, 3.72, 39.43], [-1.13, 3.7, 39.43], [-4.09, 1.88, 39.41], [-10.1, 5.54, 39.41], [-4.01, 3.79, 39.47], [-10.02, 3.63, 39.47], [-6.04, 1.86, 39.48], [-8.15, 5.62, 39.42], [-0.03, 5.57, 39.48], [-2.14, 1.8, 39.42], [-7.09, 0.88, 37.78], [-1.08, 0.88, 37.77], [-4.08, 4.67, 37.78], [-10.09, 2.76, 37.77], [-4.08, 0.9, 37.78], [-10.09, 0.85, 37.77], [-6.04, 4.66, 37.78], [-8.13, 2.76, 37.78], [-0.03, 2.79, 37.77], [-2.12, 4.64, 37.77], [-7.09, 3.71, 36.1], [-1.08, 3.71, 36.1], [-4.08, 1.83, 36.1], [-10.09, 5.59, 36.1], [-4.08, 3.74, 36.1], [-10.09, 3.68, 36.1], [-6.04, 1.83, 36.1], [-8.13, 5.6, 36.1], [-0.03, 5.62, 36.1], [-2.12, 1.8, 36.1], [-7.09, 0.88, 34.42], [-1.08, 0.88, 34.42], [-4.08, 4.67, 34.42], [-10.09, 2.76, 34.42], [-4.08, 0.9, 34.42], [-10.09, 0.85, 34.42], [-6.04, 4.66, 34.42], [-8.13, 2.76, 34.42], [-0.03, 2.79, 34.42], [-2.12, 4.64, 34.42], [-7.09, 3.71, 32.74], [-1.08, 3.71, 32.74], [-4.08, 1.83, 32.74], [-10.09, 5.59, 32.74], [-4.08, 3.74, 32.74], [-10.09, 3.68, 32.74], [-6.04, 1.83, 32.74], [-8.13, 5.6, 32.74], [-0.03, 5.62, 32.74], [-2.12, 1.8, 32.74], [-7.09, 0.88, 31.07], [-1.08, 0.88, 31.07], [-4.08, 4.67, 31.07], [-10.09, 2.76, 31.07], [-4.08, 0.9, 31.07], [-10.09, 0.85, 31.07], [-6.04, 4.66, 31.07], [-8.13, 2.76, 31.07], [-0.03, 2.79, 31.07], [-2.12, 4.64, 31.07], [-7.05, 3.75, 29.37], [-1.04, 3.65, 29.34], [-4.13, 1.83, 29.42], [-10.11, 5.59, 29.4], [-4.18, 3.73, 29.43], [-10.03, 3.68, 29.42], [-6.11, 1.82, 29.3], [-8.17, 5.57, 29.46], [-0.01, 5.57, 29.35], [-2.15, 1.83, 29.47], [-7.42, 0.91, 27.71], [-1.28, 0.76, 27.79], [-4.02, 4.62, 27.76], [-10.12, 2.86, 27.75], [-3.93, 0.81, 27.87], [-9.78, 0.98, 27.77], [-6.15, 4.93, 27.71], [-8.01, 2.93, 27.42], [-0.0, 2.46, 27.79], [-2.08, 4.49, 27.66], [-6.58, 3.78, 25.99], [-0.44, 3.1, 25.71], [-3.74, 1.75, 26.21], [-10.05, 0.15, 26.05], [-4.53, 3.34, 26.53], [-10.72, 4.24, 26.67], [-4.77, 0.74, 25.17], [-8.22, 0.33, 25.58], [-11.38, 1.1, 25.17], [-1.95, 1.61, 26.01]], "largest_force_eV_per_A": 0.038}, "notes_on_the_results": {"warnings": ["The joined cell has rearranged, moving an atom of O in InGaO₃ by 1.9 Å, and another search could end elsewhere.", "The crystals have begun to react or mix, and the values include that. These atoms have lost at least half of their shortest bonds to their own crystal, and are bonded to the other: 1 O of InGaO₃ (from In to Al)."]}, "run_times": ["structure search with the learned potential PET-MAD and D3 (164 atoms): 434 s on 16 vCPUs (Intel Xeon).", "r²SCAN+rVV10 potentials and edges of a bulk crystal in our DFT code, 2 runs (2 to 10 atoms): 4 to 6 s each on 16 vCPUs (AMD EPYC).", "HSE06 band edges of a bulk crystal in our DFT code, 2 runs (2 to 10 atoms): 6 to 8 s each on 16 vCPUs (AMD EPYC).", "r²SCAN+rVV10 relaxation of a slab in our DFT code, 3 runs (54 to 164 atoms): 58 to 349 s each on 16 vCPUs (AMD EPYC, Intel Xeon).", "r²SCAN+rVV10 single point of a slab in our DFT code, 3 runs (54 to 164 atoms): 30 to 375 s each on 16 vCPUs (Intel Xeon)."]}